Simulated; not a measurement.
{"formula": "SrAl2As2", "space_group": "P2/m", "property": "elastic stiffness", "method": {"name": "r²SCAN, from the stresses under strains of about 1% with the atoms relaxed, at 0 K", "program": "dft", "known_error": "In our tests of r²SCAN on semiconductors and insulators without moments, the bulk modulus was typically 6% from the measured one (167 crystals), and the shear modulus 4%, mostly too high (57)."}, "notes": ["The constants are the independent ones, in Voigt's notation, with x along a and y in the plane of a and b.", "The first three moduli are a polycrystal's, as Hill's means of Reuss's and Voigt's bounds, and they give the sound speeds and the Debye temperature. The hydrostatic bulk modulus is a single crystal's, in the limit of zero pressure. The minimum conductivity is Cahill's estimate of what vibrations alone would carry in the same solid fully disordered, at high temperature, and isn't the crystal's.", "An elastically stable crystal can still have unstable vibrations."], "values": {"bulk_modulus_GPa": 57.7, "shear_modulus_GPa": 40.1, "young_modulus_GPa": 97.7, "poisson_ratio": 0.22, "elastically_stable": true, "elastic_constants_GPa": {"C11": 100, "C12": 45.2, "C13": 24.8, "C22": 123, "C23": 13.6, "C33": 129, "C44": 28.3, "C55": 34.8, "C66": 58.1, "C15": 0.0, "C25": 4.1, "C35": 3.0, "C46": 5.5}, "density_g_per_cm3": 3.92, "hydrostatic_bulk_modulus_GPa": 57.5, "bulk_modulus_bounds_GPa": [57.5, 57.8], "shear_modulus_bounds_GPa": [38.0, 42.2], "universal_anisotropy_index": 0.55, "bulk_over_shear_modulus": 1.44, "young_moduli_along_x_y_z_GPa": [80.7, 102, 123], "linear_compressibilities_along_x_y_z_per_TPa": [6.1, 5.25, 6.05], "longitudinal_sound_speed_km_per_s": 5.33, "transverse_sound_speed_km_per_s": 3.2, "mean_sound_speed_km_per_s": 3.54, "debye_temperature_K": 362, "minimum_lattice_thermal_conductivity_W_per_m_K": 0.77}, "structure": {"cell": {"a": 9.741, "b": 4.044, "c": 12.623, "beta": 96.69}, "sites": [["Sr", "1a", 0, 0, 0], ["Sr", "1g", 0.5, 0, 0.5], ["Sr", "2n", 0.1953, 0.5, 0.2789], ["Al", "2m", 0.1128, 0, 0.5671], ["Al", "2m", 0.3961, 0, 0.0559], ["Al", "2n", 0.1991, 0.5, 0.8272], ["Al", "2n", 0.4028, 0.5, 0.7218], ["As", "2m", 0.0564, 0, 0.7595], ["As", "2m", 0.4416, 0, 0.2563], ["As", "2n", 0.2404, 0.5, 0.0269], ["As", "2n", 0.2629, 0.5, 0.538]], "relaxed_in": "r²SCAN", "starting_structure": "a guess, made by putting other elements into another crystal's structure, and relaxing or resizing it with learned potentials"}, "ground_state": {"method": "r²SCAN", "program": "dft", "energy_above_hull_meV_per_atom": 41, "magnetic_order": "none"}, "notes_on_the_results": {"notes": ["The remaining notes are on the crystal's structure and ground state.", "At its size, the gap in r²SCAN is typically 20 to 40% too narrow, by our tests, and can be under half the real one."]}, "run_times": {"this_property": ["r²SCAN relaxation in a fixed cell for the elastic constants, 9 runs (20 atoms, 120 k-points): from 19 s to 77 s (both of those: 4 steps) on 16 vCPUs, summing to 8.1 min."]}}